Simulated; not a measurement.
{"what": "One Ar atom of 25 eV hits bare Si(100), with buckled dimers (p(2×2)), after adding 10.2 Cl per nm², along the normal, as an ion from a plasma would", "aimed_at": "a point 0.1 Å from the middle of the widest gap between the top atoms", "series": "Other records change one of the energy, the projectile, the angle, the aim and the surface.", "method": "Born–Oppenheimer dynamics on r²SCAN forces from plane-wave PAW DFT in VASP, at a cutoff of 400 eV, with the PAW files Si_GW, H_GW, Cl_h and Ar_GW, the Γ point, Gaussian smearing of 0.08 eV and no dipole correction. Our script moved the atoms by velocity Verlet, with a varying time step. The slab was relaxed in r²SCAN, to forces of 0.03 eV/Å, and starts at rest, with no thermal or zero-point motion. The Ar arrives as a neutral atom with 25 eV far from the surface, and stands for an ion that has been neutralised on its way in. The atoms at the slab's back are on weak springs, with friction and a mass of at least 16 daltons, so that they take up the shock as a deep solid would. Atoms over 6.1 Å to the side of the first contact have a weaker friction, which takes up what would have spread sideways, unless the projectile has touched them or they're off their sites. Spin-polarised states are tried as atoms come loose. They're also tried every 70 steps while a bond is broken. If a trial's state is lower, and the atom or group that gains the moment is loose, that gets the difference back as motion, having been pulled back by too high a state. Otherwise the difference is lost. Whatever comes clear of the slab is taken out of the cell, and its energy is corrected for the rest of its way by calculating it and the slab apart. The run ends 60 fs after the last atom had 1 eV or was on its way out, or at a limit of time or steps. It goes on for up to 510 fs after the hardest collision while a halogen, or a projectile heavier than He, is driven in and most of the energy is potential, since it may then rebound. If a bond has changed, an atom other than H is over 2 Å from its place, or the slab has gained or lost an atom, it's then relaxed with its back held, which is a sudden quench.", "surface": "The slab was cut from the bulk crystal, with 7 atomic layers and an H-capped back. The lowest 2 layers and their H are held. The p(2×2) buckling stands in for the real face's closely related c(4×2). The modified layer is the lowest of 11,095 structures that a search on learned potentials tried, of which r²SCAN+rVV10 in our DFT code relaxed and ranked the best. It needn't be the form that a plasma leaves. For this impact it was repeated sideways, to 2 times the area and thickened by 2.7 Å of its crystal. The cell is Si₁₄₄Cl₂₄H₃₂, over 236 Å², and 15.7 Å thick. Here only 64 atoms count as its back, and the rest are free. Before the impact, as judged by distance, 24 of the cell's 24 Cl atoms are already bonded to the host (as 14 SiCl, 2 SiCl₂ and 2 SiCl₃).", "known_errors": "This is one trajectory, and no yield or mean. The first collision changes smoothly with the aim and the energy, but what leaves and what damage stays can change wholly with a shift of a few tenths of an Å, as a real surface's vibrations would bring. The surface is undamaged, where one under a plasma is soon disordered. The electrons stay in their ground state, so an ion's neutralisation energy and any heating of the electrons are left out. Along the part of its path that lies no more than 1 Å outside the slab, Lindhard and Scharff's formula puts the projectile's loss to them at 0.8 eV (3% of its energy), which is only a rough guide for so slow an atom. The usual cells' sizes and frictions were tested with the learned potential NEP89 and a ZBL repulsion, on 780 impacts of Ar at 25 to 75 eV on 13 surfaces, against cells of about 800 to 1,500 atoms, which for the amorphous ones were wider but no deeper. The projectile's fate was the same in 97%, and the energy that it kept differed by a mean 0.4% of the impact's. Where either cell lost an atom off its top, both lost as many in about 70%. The counts of broken bonds differed by 28% of their mean. This sort of impact hasn't been checked against measurements.", "depths": "Depths count down from the host's top, which is the highest atom of its own elements in the slab at rest, outside any loose molecule, and are negative above that. Bonds are judged by distance.", "first_atoms_near_the_line_of_flight_in_r²SCAN": [{"atom": "Cl", "depth_Å": 1.09, "off_the_line_by_Å": 0.29, "bonded_to": "1 Si", "its_shortest_bond_Å": 2.06, "Bader_charge_e": -0.73}, {"atom": "Si", "depth_Å": 2.99, "off_the_line_by_Å": 0.6, "bonded_to": "3 Si and 1 Cl", "its_shortest_bond_Å": 2.06, "Bader_charge_e": 0.73}, {"atom": "Si", "depth_Å": 4.34, "off_the_line_by_Å": 1.39, "bonded_to": "3 Si and 1 Cl", "its_shortest_bond_Å": 2.06, "Bader_charge_e": 0.54}, {"atom": "Si", "depth_Å": 6.97, "off_the_line_by_Å": 1.58, "bonded_to": "4 Si", "its_shortest_bond_Å": 2.34}], "outcome_in_r²SCAN": "The Ar is reflected, and keeps 0.60 eV (2.4% of its energy). Nothing else leaves within 462 fs. Once relaxed, atoms of the slab that have moved by over 1 Å: 1 Si and 1 Cl (the deepest began 5.6 Å beneath the host's top). The furthest move is 7.38 Å. Bonds between its remaining atoms that are broken: 1 Si–Cl and 1 Si–Si. New ones: 2 Si–Cl (2.14 to 2.24 Å).", "the_trajectory_in_r²SCAN": {"fs": 462, "steps": 184, "the_projectile's_greatest_depth_Å": 0.0, "its_closest_approaches_Å": {"Cl": 1.6, "Si": 3.21}, "falls_to_a_lower_electronic_state": ["0.10 eV at 123 fs", "0.01 eV at 336 fs"], "what_came_clear": [{"what": "Ar", "through": "the top", "clear_after_fs": 327, "kinetic_energy_far_away_eV": 0.6, "degrees_from_the_normal": 40, "turned_by_degrees": 140, "cost_of_the_rest_of_its_way_when_taken_out_eV": 0.01}], "greatest_kinetic_energy_of_one_of_the_slab's_atoms_eV": {"Si": {"in_the_trajectory": 6.6, "from_a_head-on_collision_of_two_free_atoms": 24.24}, "Cl": {"in_the_trajectory": 13.88, "from_a_head-on_collision_of_two_free_atoms": 24.91}}, "where_the_energy_is_at_the_end_eV": {"the_motion_of_all_that_left": 0.6, "the_motion_of_all_that_stayed": 5.59, "potential_energy": 11.09, "taken_up_by_friction": 7.65, "lost_in_changes_of_electronic_state": 0.12, "lost_by_the_total's_error": -0.04}, "some_steps": {"columns": ["fs", "the projectile's depth, Å", "its kinetic energy, eV", "its nearest atom, Å", "the slab's kinetic energy, eV", "the potential energy, eV"], "rows": [[1.2, -2.55, 25.01, "Cl 3.66", 0.0, -0.01], [7.1, -1.9, 24.93, "Cl 3.01", 0.0, 0.08], [13.1, -1.25, 23.84, "Cl 2.37", 0.02, 1.15], [19.4, -0.61, 16.99, "Cl 1.80", 0.71, 7.32], [24.2, -0.25, 7.04, "Cl 1.60", 4.87, 13.2], [34.3, 0.0, 0.99, "Cl 2.19", 17.77, 6.26], [60.1, -0.06, 1.07, "Cl 3.00", 16.59, 7.36], [91.1, -0.22, 0.61, "Cl 2.71", 11.72, 12.66], [164.9, -1.1, 0.62, "Cl 3.55", 8.05, 15.36], [200.9, -1.59, 0.62, "Cl 3.75", 7.25, 15.43], [236.9, -2.08, 0.62, "Cl 3.83", 8.46, 13.4], [308.9, -3.04, 0.61, "Cl 3.99", 7.04, 13.11], [350.9, null, null, null, 6.64, 12.58], [434.9, null, null, null, 6.6, 10.61]]}}, "the_hardest_collision": {"about": "The step with the greatest force on the projectile, before anything had left. Its potential energy counts from the slab at rest and the projectile far away, and is a single point in each method on r²SCAN's structures. ", "fs": 24.2, "depth_Å": -0.25, "nearest_atom": "Cl", "distance_Å": 1.6, "r²SCAN_force_eV_per_Å": 34.5, "the_projectile's_kinetic_energy_eV": 7.04, "potential_energy_eV": {"r²SCAN": 13.2, "r²SCAN+rVV10": 13.09, "PBEsol": 12.42, "RPBE": 13.28}, "the_methods'_spread": "0.86 eV, which is 3% of the impact's energy"}, "afterwards": {"about": "The slab was relaxed in r²SCAN to forces of 0.05 eV/Å, which can leave a few tenths of an eV of strain. The lasting energy is that of this slab, and of each atom or group that was taken out, relaxed and at rest, over the untouched slab's and the free projectile's. The other methods' are single points on r²SCAN's structures. One k-point couples the damage to its periodic images, so each method's value includes +0.21 eV, by which a shifted 2×2 mesh changes r²SCAN's on the same structures.", "lasting_energy_eV (negative is downhill)": {"r²SCAN": 4.57, "r²SCAN+rVV10": 4.46, "PBEsol": 3.79, "RPBE": 4.49}, "methods_on_its_sign": "they agree", "starting_places_with_no_like_atom_within_1_Å": "1 Si and 1 Cl", "the_furthest_moves_of_over_1_Å": ["Cl from 0.22 -0.19 -1.09 to 4.83 -2.78 -6.23", "Si from 5.91 -2.80 -5.58 to 6.58 -2.44 -4.88"]}, "starting_structure": {"about": "36 atoms at and beneath the first contact, relaxed in r²SCAN. All places are in Cartesian Å, with x and y from the aim, and z from the host's top. The line of flight crosses x = y = 0 at z = 0.00.", "cell": [[10.872, 10.872, 0.0], [-10.872, 10.872, 0.0], [0.0, 0.0, 29.7]], "r²SCAN_gap_on_these_k-points_eV": 1.4, "atoms": ["Cl 3.01 -5.41 1.03", "Cl 3.01 5.46 1.03", "Cl -5.36 3.33 0.64", "Cl 5.51 3.33 0.64", "Cl 1.83 2.76 -0.66", "Cl -2.26 2.71 -1.07", "Cl 2.83 -2.52 -1.08", "Cl 0.22 -0.19 -1.09", "Cl -4.03 -0.98 -1.21", "Cl -0.10 -5.01 -1.24", "Cl -0.10 5.86 -1.24", "Cl 4.55 1.17 -1.95", "Cl -6.32 1.17 -1.95", "Si 4.13 5.09 -2.31", "Cl -3.67 -4.63 -2.42", "Si 2.27 3.55 -2.52", "Si -5.00 -0.16 -2.82", "Si 5.87 -0.16 -2.82", "Si 3.42 -3.45 -2.83", "Si 0.05 0.60 -2.99", "Si -1.79 2.15 -3.00", "Cl -1.68 -2.45 -3.03", "Si 0.57 5.09 -3.03", "Si 0.57 -5.78 -3.03", "Si 1.89 1.63 -4.05", "Si 4.54 -1.66 -4.06", "Si -3.58 1.18 -4.17", "Si 1.75 -4.18 -4.27", "Si -0.98 3.94 -4.30", "Si -0.72 -1.19 -4.34", "Si 3.21 -0.02 -5.31", "Si 0.53 -2.70 -5.61", "Si 0.50 2.70 -5.64", "Si -2.26 -0.06 -5.67", "Si 1.92 -1.32 -6.88", "Si -0.86 1.32 -6.97"]}, "run_times": ["r²SCAN relaxation in VASP (200 atoms): 1,520 s on 32 vCPUs (AMD EPYC).", "single points of a free atom or molecule in VASP, in several spin states (r²SCAN) (1 atoms): 32 s on 16 vCPUs (AMD EPYC).", "a leg of a r²SCAN trajectory in VASP, 6 runs (201 atoms): 1,088 to 7,720 s each on 32 vCPUs (AMD EPYC).", "r²SCAN relaxation in VASP, after an impact (200 atoms): 4,347 s on 32 vCPUs (Intel Xeon).", "single points in VASP (r²SCAN, r²SCAN+rVV10, PBEsol, RPBE), 3 runs (200 to 201 atoms): 444 to 760 s each on 32 vCPUs (AMD EPYC, Intel Xeon).", "single points of a free atom or molecule in VASP, in several spin states (r²SCAN, r²SCAN+rVV10, PBEsol, RPBE) (1 atoms): 54 s on 16 vCPUs (AMD EPYC).", "single point in VASP (r²SCAN), 2 runs (200 atoms): 723 to 775 s each on 32 vCPUs (Intel Xeon).", "r²SCAN single point in VASP, with Bader's charges by critic2 (200 atoms): 354 s on 32 vCPUs (Intel Xeon)."]}